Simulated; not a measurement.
{"reaction": "TaF5 + CH3CH(CH3)OH → Ta(CH3CH(CH3)O)F4 + HF", "what": "Protolysis in the gas: the CH3CH(CH3)O of CH3CH(CH3)OH takes the place of F on Ta, and that leaves with its H.", "abbreviations": {"CH3CH(CH3)O": "isopropoxide"}, "about": "One reaction of two uncharged molecules in the gas. The first is a precursor for atomic layer or chemical vapour deposition, a fragment of one or the product of its earlier exchanges, and the other a co-reactant, etchant, by-product or radical that it may meet. Such reactions run where doses overlap, and are only analogues of those on a surface. The reaction was listed by rule, so the same pair may react faster in another way, and its molecules may never have been made. Each is taken as a monomer, though some, such as BH3 and many of Al's, dimerise. Formulas show which atoms are joined, and no multiple bonds.", "method": {"program": "PySCF 2.15.1, in Gaussian basis sets with density fitting. Elements beyond Kr have scalar-relativistic core potentials, and lighter ones no relativity.", "search": "The learned potential OrbMol-v2 searched each molecule's shapes, conformers and spins. It sought the path from random guesses with the bonds half made, and by drawing the free molecules together, and followed each saddle down on both sides. Isomers of one complex are taken to interconvert freely.", "structures": "The lowest few forms of each molecule and the lowest path's saddles were relaxed in ωB97X-D3(BJ), in def2-TZVP with def2-SVP on C and H. So were that path's intermediates, and the reactants' complex and the deepest one where the potential binds them by over 34 kJ/mol, in one whole spin. That functional also gave the harmonic vibrations (by finite differences), the dipoles, the Mayer bond orders and the Hirshfeld charges, whose free atoms are spherical, spin-restricted Hartree–Fock ones.", "energies": "Single points on those structures in def2-TZVPD, with no counterpoise correction. ωB97M-V is the main method, and each molecule has the spin that is lowest in it. Open shells are unrestricted, and so is a singlet saddle, pair's complex or molecule with a partly filled d shell, where ωB97X-D3(BJ) finds that lower. Those states were tested for stability only in that functional, from which the others start. The d⁰ molecules of Cr, Ru and Os were tested too, unless a doubt says otherwise, but are taken as open shells only where all four functionals prefer that by 8 kJ/mol or more, since exact exchange favours it. Other singlet molecules are restricted and untested. r²SCAN has no exact exchange, and usually puts barriers too low. Spin–orbit coupling is left out, but for the levels of free O, OH and halogen atoms, which are from separate first-order PBE0 runs in our DFT code.", "CCSD(T)": "On restricted Hartree–Fock orbitals with a frozen core, in def2-TZVPP, plus MP2's change on going to def2-QZVPP. It isn't extrapolated to a complete basis. Transition metals' outer s and p shells, and the d shells of Ga to Br and In to I, are correlated in these valence bases with no counterpoise correction, which overbinds their saddles and complexes (by up to 26 kJ/mol, or 39%, in a few tests in MP2).", "thermal_terms": "Ideal gases at 1 bar, of rigid rotors with unscaled harmonic vibrations, each in one conformer. The entropy of modes under about 100 cm⁻¹ is damped by Grimme's formula. All the methods share these terms.", "rates": "Transition-state theory from the free reactants over each saddle, with Eckart's tunnelling. That is in series with their meeting, as hard spheres 5 Å across, and with the products' parting, by detailed balance with such a meeting (or for a single product, with its falling apart at kT/h). They're forward rates, in the limit of high pressure, with any complex in a steady state. An error of 10 kJ/mol changes one eightfold at 300 °C. The shared entropies' error can be tenfold too, and isn't in the spread."}, "known_errors": ["Against measurements on small molecules, ωB97M-V missed three of our five marks. Its reaction enthalpies are off by 7 kJ/mol on average (8%) in 27 cases with no transition metal, which passed, and by 20 (24%) in 14 with one, which missed. Its 16 rates of abstraction are off threefold on average, which passed. Its 12 other rates are off twentyfold, and their changes between like cases by 106%, which missed. The worst are its only two of transition metals: Ti(NMe2)4 with NH3 is ten million times too slow, for no known reason, and Fe(CO)4 with H2, which changes spin, 20,000 times too fast. Its 20 activation energies are off by 7 kJ/mol (42%), which missed. In that order CCSD(T), which lacks that Ti case, is off by 6%, 16%, elevenfold, eightfold and 21%. Four more cases have no calculated rate. Nearly all the rates are of silanes and germanes, and none is of Mo, W, Ru, Rh or Ir, nor of an exchange between centres, a silylation, an addition to an oxo or a transfer of O.", "In 47 random cases with a rate, most of them small, a separate search from other random starts gave one over ten times higher in 1 (2%), by 300,000 times, and over ten times lower in 2.", "DFT refines only the potential's lowest saddle for a stage, unless that fails. "], "molecules": {"TaF5": {"spin": "singlet", "reacting_bonds": ["Ta–F 1.85 Å, order 1.07"], "charges_e": ["Ta +1.04"], "dipole_D": 0.01, "symmetry_number": 6}, "CH3CH(CH3)OH": {"spin": "singlet", "reacting_bonds": ["H–O 0.96 Å, order 0.98"], "dipole_D": 1.7, "symmetry_number": 1}, "Ta(CH3CH(CH3)O)F4": {"spin": "singlet", "reacting_bonds": ["Ta–O 1.83 Å, order 1.23"], "charges_e": ["Ta +0.96"], "dipole_D": 4.38, "symmetry_number": 1}, "HF": {"spin": "singlet", "reacting_bonds": ["H–F 0.93 Å, order 0.97"], "dipole_D": 1.9, "symmetry_number": 1}}, "reaction_enthalpy_at_298_K_kJ_mol": {"ωB97M-V": 0.8, "PW6B95-D3(BJ)": -3.0, "PBE0-D3(BJ)": -1.1, "r²SCAN-D4": 6.0, "CCSD(T)": -7.6, "range": "13.6 kJ/mol, of values near zero", "signs": "differ"}, "of_which_zero_point_kJ_mol": -6.7, "reaction_entropy_at_298_K_J_mol_K": -23.2, "ωB97M-V_reaction_free_energy_at_1_bar_kJ_mol": {"100 °C": 10.3, "200 °C": 13.8, "300 °C": 17.3, "400 °C": 20.8}, "paths": [{"whole_spin": "singlet", "tries": 176, "path": "The lowest found. A lower one may exist.", "stages": [{"saddle_between": "the reactants' complex and the products' complex, by descents on the potential, whose saddle is like this one", "imaginary_mode_cm-1": "271i", "enthalpy_over_the_free_reactants_at_298_K_kJ_mol": {"ωB97M-V": -19.2, "PW6B95-D3(BJ)": -14.8, "PBE0-D3(BJ)": -16.7, "r²SCAN-D4": -23.0, "CCSD(T)": -23.3, "range": "8.5 kJ/mol, 44% of their mean size", "signs": "agree"}, "of_which_zero_point_kJ_mol": -2.2, "entropy_at_298_K_J_mol_K": -174.8, "parting": ["Ta–F 2.24 Å, order 0.38", "H–O 1.38 Å, order 0.27"], "forming": ["Ta–O 1.99 Å, order 0.83", "H–F 1.05 Å, order 0.65"], "charge_on_the_first_reactants_atoms_e": -0.11, "structure_Å": "Ta 0.00 0.00 0.00; F 0.85 -0.42 1.59; F -0.82 0.80 -1.93; F 1.15 -1.14 -0.99; F -1.12 1.27 0.81; F -1.40 -1.22 -0.19; C 2.62 2.89 -1.94; H 2.43 3.74 -1.26; H 3.66 2.97 -2.31; H 1.95 2.98 -2.81; C 2.42 1.57 -1.22; H 2.59 0.73 -1.91; C 3.30 1.41 0.00; H 3.15 0.43 0.49; H 3.10 2.21 0.74; H 4.36 1.48 -0.29; O 1.03 1.51 -0.81; H 0.03 1.40 -1.75"}], "lowest_complexes_found": [{"what": "the reactants' complex", "enthalpy_over_the_free_reactants_at_298_K_kJ_mol": {"ωB97M-V": -116.8, "PW6B95-D3(BJ)": -110.8, "PBE0-D3(BJ)": -107.5, "r²SCAN-D4": -111.5, "range": "9.3 kJ/mol, 8% of their mean size", "signs": "agree"}, "entropy_at_298_K_J_mol_K": -159.6, "parting": ["Ta–F 1.89 Å, order 0.97", "H–O 0.97 Å, order 0.93"], "forming": ["Ta–O 2.22 Å, order 0.39", "H–F 2.35 Å, order 0.00"], "charge_on_the_first_reactants_atoms_e": -0.3}]}], "rates": {"°C": [100, 200, 300, 400], "log10_rate_constant_cm3_per_molecule_and_s": {"ωB97M-V": [-12.9, -13.4, -13.7, -13.9], "PW6B95-D3(BJ)": [-13.6, -13.9, -14.1, -14.2], "PBE0-D3(BJ)": [-13.3, -13.7, -13.9, -14.1], "r²SCAN-D4": [-12.5, -13.0, -13.3, -13.6], "CCSD(T)": [-12.4, -13.0, -13.3, -13.5], "range": [1.2, 0.9, 0.8, 0.7]}, "ωB97M-V_log10_chance_per_collision": [-3.4, -4.0, -4.3, -4.5], "ωB97M-V_limited_at_300_°C_by": "a saddle", "ωB97M-V_tunnelling_factor_at_the_highest_saddle": [1.0, 1.0, 1.0, 1.0]}, "doubts": ["Some of these results are doubtful; see the notes after them."], "notes_on_the_results": {"doubts": ["Its highest saddle lies below the free reactants in electronic energy, where transition-state theory overstates the rate. No barrier was sought on the way into the complex before it."]}, "run_times": ["search over shapes, conformers and spins, with the learned potential OrbMol-v2, 4 runs (2 to 16 atoms): 12 to 71 s each on 4 vCPUs (AMD EPYC).", "ωB97X-D3(BJ) relaxations and vibrations, and single points in four functionals, in PySCF, 2 runs (6 to 16 atoms): 149 to 1,730 s each on 8 vCPUs (AMD EPYC).", "ωB97X-D3(BJ) relaxations and vibrations, and single points in four functionals, in PySCF, 2 runs (2 to 12 atoms): 10 to 201 s each on 4 vCPUs (AMD EPYC).", "search for a reaction's path, with the learned potential OrbMol-v2, 2 runs (18 atoms): 541 to 590 s each on 16 vCPUs (AMD EPYC).", "ωB97X-D3(BJ) saddle search and vibrations, and single points in four functionals, in PySCF (18 atoms): 722 s on 16 vCPUs (AMD EPYC).", "ωB97X-D3(BJ) relaxation of a complex, its vibrations, and single points in four functionals, in PySCF (18 atoms): 1,645 s on 16 vCPUs (AMD EPYC).", "CCSD(T) in a triple-zeta basis, and MP2 in that and a quadruple-zeta one, in PySCF, 2 runs (16 to 18 atoms): 3,610 to 9,038 s each on 32 vCPUs (AMD EPYC, Intel Xeon).", "CCSD(T) in a triple-zeta basis, and MP2 in that and a quadruple-zeta one, in PySCF, 2 runs (6 to 12 atoms): 253 to 641 s each on 8 vCPUs (AMD EPYC, Intel Xeon).", "CCSD(T) in a triple-zeta basis, and MP2 in that and a quadruple-zeta one, in PySCF (2 atoms): 4 s on 4 vCPUs (AMD EPYC)."]}